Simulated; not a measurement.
{"formula": "CsPbBO3", "space_group": "P2_13", "property": "elastic stiffness", "method": {"name": "r²SCAN, from the stresses under strains of about 1% with the atoms relaxed, at 0 K", "program": "dft", "known_error": "In our tests of r²SCAN on semiconductors and insulators without moments, the bulk modulus was typically 6% from the measured one (167 crystals), and the shear modulus 4%, mostly too high (57)."}, "notes": ["The constants are the independent ones, in Voigt's notation.", "The first three moduli are a polycrystal's, as Hill's means of Reuss's and Voigt's bounds, and they give the sound speeds and the Debye temperature. The hydrostatic bulk modulus is a single crystal's, in the limit of zero pressure. The minimum conductivity is Cahill's estimate of what vibrations alone would carry in the same solid fully disordered, at high temperature, and isn't the crystal's.", "An elastically stable crystal can still have unstable vibrations.", "The values leave out spin–orbit coupling.", "The remaining notes are on the crystal's structure and ground state.", "The gap in r²SCAN is typically 20 to 30% too narrow, by our tests.", "With spin–orbit coupling a gap in r²SCAN is usually too narrow, so it needn't be nearer the real one than the gap without."], "caution": "Some of these results are doubtful; see the notes after them.", "values": {"bulk_modulus_GPa": 17.3, "shear_modulus_GPa": 2.8, "young_modulus_GPa": 8.0, "poisson_ratio": 0.42, "elastically_stable": true, "elastic_constants_GPa": {"C11": 23.0, "C12": 14.5, "C44": 2.1}, "density_g_per_cm3": 5.14, "hydrostatic_bulk_modulus_GPa": 17.3, "bulk_modulus_bounds_GPa": [17.3, 17.3], "shear_modulus_bounds_GPa": [2.7, 3.0], "universal_anisotropy_index": 0.58, "bulk_over_shear_modulus": 6.16, "young_moduli_along_x_y_z_GPa": [11.8, 11.8, 11.8], "linear_compressibilities_along_x_y_z_per_TPa": [19.2, 19.2, 19.2], "longitudinal_sound_speed_km_per_s": 2.02, "transverse_sound_speed_km_per_s": 0.74, "mean_sound_speed_km_per_s": 0.84, "debye_temperature_K": 90, "minimum_lattice_thermal_conductivity_W_per_m_K": 0.25}, "structure": {"cell": {"a": 8.016}, "sites": [["Cs", "4a", 0.066, 0.066, 0.066], ["Pb", "4a", 0.445, 0.445, 0.445], ["B", "4a", 0.8232, 0.8232, 0.8232], ["O", "12b", 0.0354, 0.2461, 0.7378]], "relaxed_in": "r²SCAN", "starting_structure": "a guess, made by putting other elements into another crystal's structure, and relaxing or resizing it with learned potentials"}, "ground_state": {"method": "r²SCAN", "program": "dft", "energy_above_hull_meV_per_atom": 4, "magnetic_order": "none"}, "notes_on_the_results": {"notes": ["The constants are rough, as the different strains' results disagree by up to 2 GPa."]}, "run_times": {"this_property": ["r²SCAN relaxation in a fixed cell for the elastic constants, 3 runs (24 atoms, 54 k-points): from 19 s (4 steps) to 52 s (9 steps) on 16 vCPUs, summing to 96 s."]}}